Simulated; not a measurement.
{"formula": "LiRu3O8", "space_group": "P2_1/c", "property": "altermagnetism and spin splitting", "method": {"name": "r²SCAN", "program": "dft", "known_error": "Its classing of a given order agreed with a second analysis for all 137 antiferromagnets in our tests, so it is as sure as the calculated order and structure."}, "notes": ["The remaining notes are on the crystal's structure and ground state.", "r²SCAN can choose the wrong magnetic order, or give one to a crystal that really has none."], "caution": "The crystal's structure or ground state is in some doubt; see the notes after the results.", "values": {"is_altermagnet": false, "largest_spin_moment_within_a_sphere_μB": 1.18, "best_other_order_less_best_altermagnet_meV_per_magnetic_atom": -80}, "structure": {"cell": {"a": 5.505, "b": 4.58, "c": 10.088, "beta": 95.94}, "sites": [["Li", "2a", 0, 0, 0], ["Ru", "2d", 0.5, 0, 0.5], ["Ru", "4e", 0.2383, 0.0056, 0.7554], ["O", "4e", 0.0104, 0.2107, 0.1797], ["O", "4e", 0.2391, 0.6733, 0.0833], ["O", "4e", 0.2854, 0.2109, 0.9166], ["O", "4e", 0.487, 0.7087, 0.8293]], "relaxed_in": "r²SCAN", "starting_structure": "a guess, made by putting other elements into another crystal's structure, and relaxing or resizing it with learned potentials"}, "ground_state": {"method": "r²SCAN", "program": "dft", "energy_above_hull_meV_per_atom": 0, "magnetic_order": "antiferromagnetic"}, "notes_on_the_results": {"notes": ["In the calculated order, spins are opposed in all of the Ru1–Ru2 pairs at 3.08 Å and in all of the Ru2–Ru2 pairs at 3.48 Å. An element's sites are numbered as they come in the structure. The real crystal's pattern can be another.", "It isn't an altermagnet, since a translation takes one spin's atoms to the other's, which makes the two spins' bands the same at every k-point. Of the orders that were searched, the best altermagnet lies 80 meV per Ru higher. That compares the best order of each sort on the structure and k-points of the search's rougher runs, and so leaves out what each gains by relaxing.", "The remaining notes are on the crystal's structure and ground state.", "Without a U, the gap in r²SCAN of a compound with moments on an open d shell can be several times too narrow.", "The ground state leaves out spin–orbit coupling, which is strong on Ru, and can change or remove the moments, and with them the order and any gap."]}}